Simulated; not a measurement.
{"material": "Fm-3m NdSe(100) on F-43m ZnTe(100)", "family": "metals on semiconductors and insulators", "design": {"substrate": "ZnTe", "film": "NdSe", "fit": 1}, "method": "One abrupt interface between two stoichiometric slabs in vacuum, at 0 K, with the film strained to the substrate. Indices are on the axes of each space group's standard setting. Each crystal was relaxed beforehand in r²SCAN+rVV10 in VASP. The learned potential PET-MAD ranked its faces and endings, and with D3 chose the arrangement, and but for magnetic metals and some other magnets set the film's thinning and inner displacements and each slab's far face, which DFT holds as they are. r²SCAN+rVV10 in our DFT code (PAW, 480 eV, dipole correction) relaxed up to 6 Å on each side of the interface, and the same atoms of each slab alone, for up to three pairs of endings. The values are those of the pair with the highest work of separation less the cost of its two cuts, which is the potential's less what the bare slabs gain in DFT. Band edges are those of the unstrained bulk crystals in HSE06, plus any spin–orbit shift from r²SCAN in VASP, lined up by the atoms' potentials in each slab's middle, and followed to the interface along any field there.", "check_against_measurements": {"summary": "The barriers were compared with published measurements on 249 pairs, whatever face was measured and with a pair's two barriers related by its measured gap, and were 0.45 eV off for electrons and 0.53 for holes (root mean square), with the largest misses on wide gaps. Their differences between two substrates under one metal beat predicting none, though for electrons only narrowly without the gaps of over 5 eV, but those between two metals on one substrate didn't: they were 0.44 eV off against 0.38, though 70% of those measured at 0.2 eV or more had the right sign. The works were compared with those of 62 pairs, mostly from liquid drops on ceramics or glass and then raised by 28% (the median by which the solid metals' calculated surface energies exceed their liquids' measured surface tensions), and were 0.76 J/m² too high on average, most of all on nitrides, SiC and diamond, and their differences were worse than predicting none (1.04 against 0.54 J/m²). The dipole is unchecked. Where two metals' barriers were calculated to differ by 0.65 eV or more, the measured difference was typically a third of that, so a ranking of metals is the calculation's, and may not hold in real contacts. The 25 electron barriers that were calculated at 0.6 eV or less, with 1.5 eV or more for holes, were 0.5 eV too low on average. About a fifth of the library was added after this comparison: most of its magnets, ordered alloys and semimetals, every crystal of over 24 atoms, and those with Pr, Nd or a noble gas. Eleven electron barriers with those metals, seven of them Cr's, were then 0.77 eV off, or 0.43 without Cr on BN, which was 2.2 eV too low. Three more were stopped unfinished.", "properties": {"electron barrier": {"bar": "missed, with an error in a change of substrate of 0.63 eV, against a bar of 0.40 and 1.31 for predicting no change", "least_change_taken_as_resolved": "0.65 eV"}, "hole barrier": {"bar": "missed, with an error in a change of substrate of 0.80 eV, against a bar of 0.40 and 1.71 for predicting no change", "least_change_taken_as_resolved": "0.8 eV"}}, "failed": {"a barrier's change between two metals on one substrate": "an error of 0.44 eV, against a bar of 0.40 and 0.38 for predicting no change", "work of separation": "an error in a change of 1.04 J/m², against a bar of 0.45 and 0.54 for predicting no change"}}, "warnings": ["The 4f electrons of Nd are held in the core, as for a trivalent atom, by pslibrary's PAW files with an added f projector that was set by agreement with VASP.", "Nothing tests how far the two crystals would react in time, or whether this interface could be grown. Other faces, endings or oxygen contents can give very different values."], "caution": "Some of these results are doubtful; see the notes after them.", "substrate": {"formula": "ZnTe", "space_group": "F-43m", "lattice_lengths_A": [6.085, 6.085, 6.085], "face": "(100)", "cells_in_the_ending": 2, "outer_planes_before_relaxing": "Zn, Te₂ at 1.5 Å", "on_the_relaxed_bare_face": "each element's outermost atom lies at a depth of 0.0 Å for Zn and 0.0 Å for Te", "hse06_gap_eV": 2.03, "r2scan_rvv10_gap_without_spin_orbit_coupling_eV": 1.83, "spin_orbit_coupling_included": true, "bare_ionisation_energy_eV": 5.18, "bare_electron_affinity_eV": 3.15}, "film": {"formula": "NdSe", "space_group": "Fm-3m", "lattice_lengths_A": [5.956, 5.956, 5.956], "face": "(100)", "cells_in_the_ending": 1, "outer_planes_before_relaxing": "NdSe, NdSe at 3.0 Å", "on_the_relaxed_bare_face": "each element's outermost atom lies at a depth of 0.0 Å for Se and 0.3 Å for Nd", "note": "The lattice lengths are the unstrained crystal's, and the bare levels the strained film's.", "bare_work_function_eV": 2.41}, "fit": "2 cells of NdSe(100) on 2 of ZnTe(100), with [010] along [001], in 37.0 Å² and 40 atoms; the film is strained by +2.2% and +2.2% in the plane and −0.4% along its normal", "values": {"electron_barrier_eV": 0.82, "hole_barrier_eV": 1.22, "work_of_separation_J_per_m2": 0.96, "shortest_distance_across_A": 3.04, "interface_dipole_eV": -1.56}, "standard_errors": {}, "definitions": {"electron_barrier_eV": "The substrate's conduction edge less the Fermi level.", "hole_barrier_eV": "The Fermi level less the substrate's valence edge.", "work_of_separation_J_per_m2": "The energy to part the interface into two relaxed slabs, with the film still strained.", "shortest_distance_across_A": "The shortest distance between an atom of the substrate and one of the film.", "interface_dipole_eV": "How far joining raises the film's levels against the substrate's, from where a common vacuum level puts them."}, "search": ["the learned potential PET-MAD, with D3's dispersion, relaxed 32 placings of 2 pairs of endings, and has a work of separation of 0.95 J/m² for this one", "ZnTe(100) is made neutral by a partly filled outer plane, and ends, before relaxing and in 2 cells of its face, in Zn, Te₂ at 1.5 Å", "NdSe ends, before relaxing and in one cell of its face, in NdSe, NdSe at 3.0 Å", "the potential has no spin, and was given La in place of Nd"], "other_endings": ["in the same DFT with ZnTe ending in Te, Zn₂ at 1.5 Å, which ranks 0.42 J/m² behind: electron barrier 1.62 eV, hole barrier 0.41 eV, dipole −3.36 eV and work of separation 0.77 J/m², with a bare ionisation energy of 6.17 eV for ZnTe and Nd–Te nearest across (its joined cell's furthest atom, of Zn, moved 0.97 Å)"], "bonding": "shortest distance across 3.04 Å (Nd–Zn, the film's atom first); contacts within 1.17 times their covalent radii and 0.7 Å of both atoms' shortest: Nd–Zn 5.4 per nm² at 3.04 Å, Nd–Te 5.4 per nm² at 3.25 Å", "structure": {"cell_A": [[4.303, 4.303, 0.0], [-4.303, 4.303, 0.0], [0.0, 0.0, 40.96]], "symbols": "Zn Te Te Zn Zn Te Te Zn Zn Te Te Zn Zn Te Te Zn Zn Te Te Zn Zn Te Te Zn Nd Se Nd Se Nd Se Nd Se Nd Se Nd Se Nd Se Nd Se", "substrate_atoms": 24, "positions_from_the_learned_potential_A": [[-0.0, 0.01, 6.51], [0.0, 6.18, 6.56], [0.0, 2.44, 6.56], [-2.15, 6.45, 8.15], [-2.15, 2.15, 8.15], [-2.16, 4.3, 9.69], [2.17, 4.3, 9.69], [-4.3, 4.3, 11.21], [0.0, 4.3, 11.21], [0.0, 6.45, 12.73], [0.0, 2.15, 12.73], [2.15, 2.15, 14.25], [-2.15, 2.15, 14.25], [-2.15, 4.3, 15.77], [2.15, 4.3, 15.77], [-4.3, 4.3, 17.3], [0.0, 4.3, 17.3], [-0.01, 6.44, 18.83], [-0.0, 2.16, 18.83], [2.15, 2.15, 20.33], [2.15, 6.45, 20.33], [-2.4, 4.3, 21.88], [2.39, 4.3, 21.88], [0.0, 4.28, 22.82], [-0.0, 2.14, 34.16], [-2.15, 4.29, 34.45], [-2.15, 4.29, 31.29], [-0.0, 2.14, 31.26], [0.0, 2.14, 28.28], [-2.14, 4.29, 28.22], [-2.12, 4.3, 25.13], [-0.0, 2.09, 25.22], [-0.0, 6.44, 34.16], [2.15, 4.29, 34.45], [2.15, 4.29, 31.29], [-0.0, 6.44, 31.26], [0.0, 6.44, 28.28], [2.14, 4.29, 28.22], [2.12, 4.3, 25.13], [-0.0, 6.5, 25.21]], "relaxed_positions_A": [[-0.0, 0.01, 6.51], [0.0, 6.18, 6.56], [0.0, 2.44, 6.56], [-2.15, 6.45, 8.15], [-2.15, 2.15, 8.15], [-2.16, 4.3, 9.69], [2.17, 4.3, 9.69], [-4.3, 4.3, 11.21], [0.0, 4.3, 11.21], [0.0, 6.45, 12.73], [0.0, 2.15, 12.73], [2.15, 2.15, 14.25], [-2.15, 2.15, 14.25], [-2.15, 4.3, 15.77], [2.15, 4.3, 15.77], [-4.3, 4.3, 17.3], [0.0, 4.3, 17.3], [0.0, 6.44, 18.82], [0.0, 2.16, 18.82], [2.15, 2.15, 20.36], [2.15, 6.45, 20.36], [-2.37, 4.3, 21.89], [2.38, 4.3, 21.89], [0.0, 4.3, 22.89], [-0.0, 2.14, 33.97], [-2.15, 4.29, 34.26], [-2.15, 4.29, 31.11], [0.0, 2.14, 31.08], [0.0, 2.15, 28.12], [-2.15, 4.29, 28.11], [-2.06, 4.29, 25.12], [0.0, 2.04, 25.17], [-0.0, 6.45, 33.97], [2.15, 4.29, 34.26], [2.15, 4.29, 31.11], [0.0, 6.44, 31.08], [0.0, 6.44, 28.12], [2.15, 4.29, 28.11], [2.06, 4.29, 25.12], [0.0, 6.55, 25.17]], "largest_force_eV_per_A": 0.064}, "notes_on_the_results": {"known_limit": "Against measurements of liquid metals on crystals with a gap, this method's works of separation did worse than predicting no change. They are those of ideal, clean faces, and can be many times the measured ones, above all on diamond, SiC and nitrides. Our DFT code often warns that a k-mesh, which is shifted off Γ, lacks the crystal's symmetry. For 107 bulk crystals with that warning, the HSE06 gaps were within 0.1 eV of VASP's. Its effect on the slabs is untested. ", "warnings": ["ZnTe's bare levels, and so the dipole, are those of its partly filled plane, and may be far from a real surface's. So may the line-up, where the crystals hardly bond.", "Alone, the slab of ZnTe has rearranged, moving an atom of Zn by 1.4 Å. Its bare levels are that slab's, and the work is measured against it."]}, "run_times": ["structure search with the learned potential PET-MAD and D3 (40 atoms): 55 s on 16 vCPUs (AMD EPYC).", "r²SCAN+rVV10 potentials and edges of a bulk crystal in our DFT code (2 atoms): 4 s on 16 vCPUs (AMD EPYC).", "HSE06 band edges of a bulk crystal in our DFT code (2 atoms): 26 s on 16 vCPUs (Intel Xeon).", "r²SCAN+rVV10 relaxation of a slab in our DFT code, 5 runs (16 to 40 atoms): 28 to 152 s each on 16 vCPUs (AMD EPYC, Intel Xeon).", "r²SCAN+rVV10 single point of a slab in our DFT code, 5 runs (16 to 40 atoms): 21 to 116 s each on 16 vCPUs (AMD EPYC)."]}